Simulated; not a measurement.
{"material": "Pmn2₁ Ag₃PS₄(010) on Fd-3m Si(111)", "family": "junctions of semiconductors and insulators", "design": {"substrate": "Si", "film": "Ag3PS4", "fit": 1}, "method": "One abrupt interface between two stoichiometric slabs in vacuum, at 0 K, with the film strained to the substrate. Indices are on the axes of each space group's standard setting. Each crystal was relaxed beforehand in r²SCAN+rVV10 in VASP. The learned potential PET-MAD ranked its faces and endings, and with D3 chose the arrangement, and but for magnetic metals and some other magnets set the film's thinning and inner displacements and each slab's far face, which DFT holds as they are. r²SCAN+rVV10 in our DFT code (PAW, 480 eV, dipole correction) relaxed up to 6 Å on each side of the interface, and the same atoms of each slab alone, for up to three pairs of endings. The values are those of the pair with the highest work of separation less the cost of its two cuts, which is the potential's less what the bare slabs gain in DFT. A bare slab of diamond, Si, Ge or SiC is then run again, as a single point, from parallel and opposed spins on its atoms that lack a fourth neighbour. If that lowers it by over 0.02 J/m², the joined cell is run from the same start. A cell that spin lowers by over 0.005 J/m², and leaves with a force of over 0.3 eV/Å, is relaxed again with it, and each cell's lowest state counts. That is done for the first pair of endings, and for any other that trails it by less than the first's bare slabs gain plus 0.15 J/m², and their ranking then counts each joined cell's gain too. Band edges are those of the unstrained bulk crystals in HSE06, plus any spin–orbit shift, lined up by the atoms' potentials in each slab's middle, and followed to the interface along any field there. The spin–orbit shifts of Ag₃PS₄ are from r²SCAN in VASP.", "check_against_measurements": {"summary": "The valence offsets were compared with published measurements on 103 pairs, whatever face was measured, and the conduction offsets on 40, many of them derived from measured gaps. They were 0.91 and 0.93 eV off (root mean square). Half of the valence offsets were within 0.38 eV, but 19 missed by over 1 eV, and the worst by 3.9 eV. Sorted afterwards, those with a face that is said to be made neutral by a partly filled plane, or with a warning of a field, did no better than predicting no change, and those with a gap of over 6 eV were about 1.2 eV off. The work and the dipole are unchecked. About a fifth of the library was added after this comparison: most of its magnets, ordered alloys and semimetals, every crystal of over 24 atoms, and those with Pr, Nd or a noble gas.", "properties": {"valence offset": {"bar": "missed, with a mean error in a change of 0.92 eV, against a bar of 0.35 and 1.76 for predicting no change", "least_change_taken_as_resolved": "0.95 eV"}, "conduction offset": {"bar": "missed, with a mean error in a change of 0.70 eV, against a bar of 0.35 and 1.42 for predicting no change", "least_change_taken_as_resolved": "0.95 eV"}}}, "known_limit": "Our DFT code often warns that a k-mesh, which is shifted off Γ, lacks the crystal's symmetry. For 107 bulk crystals with that warning, the HSE06 gaps were within 0.1 eV of VASP's. Its effect on the slabs is untested.", "warnings": ["Nothing tests how far the two crystals would react in time, or whether this interface could be grown. Other faces, endings or oxygen contents can give very different values."], "caution": "Some of these results are doubtful; see the notes after them.", "substrate": {"formula": "Si", "space_group": "Fd-3m", "lattice_lengths_A": [5.431, 5.431, 5.431], "face": "(111)", "cells_in_the_ending": 1, "outer_planes_before_relaxing": "Si, Si at 0.8 Å", "hse06_gap_eV": 1.12, "r2scan_rvv10_gap_without_spin_orbit_coupling_eV": 0.72, "spin_orbit_coupling_included": false, "bare_ionisation_energy_eV": 5.17, "bare_electron_affinity_eV": 4.05}, "film": {"formula": "Ag3PS4", "space_group": "Pmn2_1", "lattice_lengths_A": [7.557, 6.855, 6.489], "face": "(010)", "cells_in_the_ending": 1, "outer_planes_before_relaxing": "S₂, Ag₂ at 0.3 Å, PS at 1.0 Å, Ag at 1.4 Å", "on_the_relaxed_bare_face": "each element's outermost atom lies at a depth of 0.0 Å for S, 0.9 Å for Ag and 1.0 Å for P", "note": "The lattice lengths are the unstrained crystal's, and the bare levels the strained film's.", "hse06_gap_eV": 2.3, "r2scan_rvv10_gap_without_spin_orbit_coupling_eV": 1.55, "spin_orbit_coupling_included": true, "bare_ionisation_energy_eV": 6.14, "bare_electron_affinity_eV": 3.85}, "fit": "1 cell of Ag₃PS₄(010) on 4 of Si(111), with [001] along [1-21], in 51.1 Å² and 132 atoms; the film is strained by +2.5% and +1.6% in the plane and −2.3% along its normal", "values": {"valence_offset_eV": -0.38, "conduction_offset_eV": 0.8, "work_of_separation_J_per_m2": 1.29, "shortest_distance_across_A": 2.12, "interface_dipole_eV": 0.59, "alignment": "straddling (type I), with the lower conduction edge in Si and the higher valence edge in Si"}, "standard_errors": {}, "definitions": {"valence_offset_eV": "The film's valence edge less the substrate's.", "conduction_offset_eV": "The film's conduction edge less the substrate's.", "work_of_separation_J_per_m2": "The energy to part the interface into two relaxed slabs, with the film still strained.", "shortest_distance_across_A": "The shortest distance between an atom of the substrate and one of the film.", "interface_dipole_eV": "How far joining raises the film's levels against the substrate's, from where a common vacuum level puts them."}, "search": ["the learned potential PET-MAD, with D3's dispersion, relaxed 32 placings, and has a work of separation of 1.37 J/m² for this one", "Si ends, before relaxing and in one cell of its face, in Si, Si at 0.8 Å", "Ag₃PS₄ ends, before relaxing and in one cell of its face, in S₂, Ag₂ at 0.3 Å, PS at 1.0 Å, Ag at 1.4 Å", "the far face of Si, away from the interface, is capped with hydrogen, which the count of atoms includes"], "other_endings": [], "bonding": "shortest distance across 2.12 Å (S–Si, the film's atom first); contacts within 1.17 times their covalent radii and 0.7 Å of both atoms' shortest: S–Si 3.9 per nm² at 2.12–2.21 Å, Ag–Si 3.9 per nm² at 2.39–2.54 Å", "structure": {"cell_A": [[0.0, 6.652, 0.0], [-7.681, 0.0, 0.0], [0.0, 0.0, 64.8]], "symbols": "Si Si Si Si Si Si Si Si Si Si Si Si Si Si Si Si H Si Si Si Si Si Si Si Si Si Si Si Si Si Si Si Si H Si Si Si Si Si Si Si Si Si Si Si Si Si Si Si Si H Si Si Si Si Si Si Si Si Si Si Si Si Si Si Si Si H S S Ag Ag P S Ag S S Ag S P Ag Ag S S S S Ag Ag P S Ag S S Ag S P Ag Ag S S S S Ag Ag P S Ag S S Ag S P Ag Ag S S S S Ag Ag P S Ag S S Ag S P Ag Ag S S", "substrate_atoms": 68, "positions_from_the_learned_potential_A": [[-3.83, 0.0, 8.21], [-1.91, 1.11, 8.97], [-1.91, 1.11, 11.31], [-3.83, 2.22, 12.09], [-3.84, 2.22, 14.44], [-3.84, -0.0, 15.22], [-3.84, -0.0, 17.58], [-1.92, 1.11, 18.36], [-1.92, 1.11, 20.71], [-3.84, 2.22, 21.5], [-3.84, 2.22, 23.85], [-3.84, -0.0, 24.63], [-3.85, 6.64, 27.0], [-1.95, 1.1, 27.81], [-1.92, 1.07, 30.2], [-3.87, 2.19, 30.97], [-3.83, 0.01, 6.72], [-5.75, 3.33, 8.21], [-3.83, 4.44, 8.97], [-3.83, 4.44, 11.31], [-5.75, 5.55, 12.09], [-5.76, 5.54, 14.44], [-5.76, 3.33, 15.22], [-5.76, 3.33, 17.58], [-3.84, 4.43, 18.36], [-3.84, 4.43, 20.71], [-5.76, 5.54, 21.5], [-5.76, 5.54, 23.85], [-5.76, 3.33, 24.63], [-5.75, 3.32, 26.97], [-3.84, 4.42, 27.79], [-3.83, 4.43, 30.15], [-5.77, 5.51, 30.93], [-5.75, 3.33, 6.72], [-7.67, 0.0, 8.21], [-5.75, 1.11, 8.97], [-5.75, 1.11, 11.31], [-7.67, 2.22, 12.09], [-0.0, 2.22, 14.44], [-7.68, -0.0, 15.22], [-7.68, -0.0, 17.58], [-5.76, 1.11, 18.36], [-5.76, 1.11, 20.71], [-7.68, 2.22, 21.5], [-7.68, 2.22, 23.85], [-7.68, -0.0, 24.63], [-0.02, 0.02, 26.98], [-5.77, 1.11, 27.79], [-5.78, 1.07, 30.15], [-0.0, 2.28, 30.87], [-7.67, 0.01, 6.72], [-1.91, 3.33, 8.21], [-7.67, 4.44, 8.97], [-7.67, 4.44, 11.31], [-1.91, 5.55, 12.09], [-1.92, 5.54, 14.44], [-1.92, 3.33, 15.22], [-1.92, 3.33, 17.58], [-0.0, 4.43, 18.36], [-0.0, 4.43, 20.71], [-1.92, 5.54, 21.5], [-1.92, 5.54, 23.85], [-1.92, 3.33, 24.63], [-1.93, 3.31, 26.98], [-7.68, 4.44, 27.68], [-7.64, 4.45, 30.0], [-1.86, 5.48, 30.88], [-1.91, 3.33, 6.72], [-1.2, 5.29, 58.08], [-5.54, 5.29, 58.08], [-1.5, 0.89, 57.17], [-5.25, 0.88, 57.17], [-7.21, 4.65, 57.07], [-7.21, 2.59, 57.13], [-3.37, 4.96, 56.71], [-3.38, 2.23, 56.25], [-7.2, 5.46, 55.15], [-7.21, 1.42, 54.82], [-3.38, 5.96, 54.35], [-3.37, 1.36, 54.38], [-1.32, 4.49, 53.71], [-5.43, 4.47, 53.68], [-1.68, 2.02, 53.4], [-5.07, 2.01, 53.39], [-1.22, 5.34, 51.26], [-5.52, 5.36, 51.26], [-1.63, 1.13, 50.98], [-5.13, 1.18, 50.96], [-7.21, 4.68, 50.27], [-7.23, 2.63, 50.3], [-3.36, 4.84, 49.94], [-3.35, 2.22, 49.55], [-7.2, 5.55, 48.4], [-7.19, 1.52, 48.02], [-3.4, 5.95, 47.66], [-3.37, 1.35, 47.69], [-1.29, 4.51, 47.0], [-5.47, 4.45, 46.97], [-1.68, 2.02, 46.7], [-5.07, 2.01, 46.69], [-1.22, 5.34, 44.57], [-5.52, 5.36, 44.56], [-1.63, 1.13, 44.28], [-5.13, 1.18, 44.26], [-7.21, 4.68, 43.57], [-7.23, 2.63, 43.6], [-3.36, 4.84, 43.24], [-3.35, 2.22, 42.85], [-7.2, 5.55, 41.7], [-7.19, 1.52, 41.32], [-3.4, 5.95, 40.96], [-3.37, 1.35, 40.99], [-1.29, 4.51, 40.3], [-5.47, 4.45, 40.27], [-1.68, 2.02, 40.0], [-5.07, 2.01, 39.99], [-1.22, 5.34, 37.87], [-5.52, 5.36, 37.86], [-1.49, 1.19, 37.6], [-5.37, 1.2, 37.48], [-7.21, 4.75, 36.84], [-7.27, 2.72, 36.61], [-3.32, 4.61, 36.52], [-3.39, 2.08, 36.22], [-7.37, 5.82, 35.09], [-6.24, 1.48, 34.49], [-3.38, 5.9, 34.33], [-2.68, 1.25, 34.4], [-1.4, 4.84, 33.26], [-5.69, 5.39, 33.33], [-0.13, 2.69, 32.93], [-4.12, 2.39, 33.15]], "relaxed_positions_A": [[-3.83, 0.0, 8.21], [-1.91, 1.11, 8.97], [-1.91, 1.11, 11.31], [-3.83, 2.22, 12.09], [-3.84, 2.22, 14.44], [-3.84, 0.0, 15.22], [-3.84, 0.0, 17.58], [-1.92, 1.11, 18.36], [-1.92, 1.11, 20.71], [-3.84, 2.22, 21.5], [-3.84, 2.22, 23.85], [-3.84, 0.0, 24.63], [-3.85, 6.66, 27.0], [-1.94, 1.1, 27.83], [-1.93, 1.05, 30.24], [-3.89, 2.17, 30.95], [-3.83, 0.01, 6.72], [-5.75, 3.33, 8.21], [-3.83, 4.44, 8.97], [-3.83, 4.44, 11.31], [-5.75, 5.55, 12.09], [-5.76, 5.54, 14.44], [-5.76, 3.33, 15.22], [-5.76, 3.33, 17.58], [-3.84, 4.43, 18.36], [-3.84, 4.43, 20.71], [-5.76, 5.54, 21.5], [-5.76, 5.54, 23.85], [-5.76, 3.33, 24.63], [-5.75, 3.33, 26.98], [-3.83, 4.44, 27.78], [-3.9, 4.4, 30.16], [-5.8, 5.5, 30.96], [-5.75, 3.33, 6.72], [-7.67, 0.0, 8.21], [-5.75, 1.11, 8.97], [-5.75, 1.11, 11.31], [-7.67, 2.22, 12.09], [0.0, 2.22, 14.44], [-7.68, 0.0, 15.22], [-7.68, 0.0, 17.58], [-5.76, 1.11, 18.36], [-5.76, 1.11, 20.71], [-7.68, 2.22, 21.5], [-7.68, 2.22, 23.85], [-7.68, 0.0, 24.63], [-0.01, 0.03, 26.98], [-5.77, 1.13, 27.8], [-5.79, 1.04, 30.15], [-0.0, 2.26, 30.87], [-7.67, 0.01, 6.72], [-1.91, 3.33, 8.21], [-7.67, 4.44, 8.97], [-7.67, 4.44, 11.31], [-1.91, 5.55, 12.09], [-1.92, 5.54, 14.44], [-1.92, 3.33, 15.22], [-1.92, 3.33, 17.58], [0.0, 4.43, 18.36], [0.0, 4.43, 20.71], [-1.92, 5.54, 21.5], [-1.92, 5.54, 23.85], [-1.92, 3.33, 24.63], [-1.93, 3.31, 26.99], [-7.69, 4.46, 27.69], [-7.64, 4.42, 30.01], [-1.91, 5.41, 30.83], [-1.91, 3.33, 6.72], [-1.19, 5.3, 58.05], [-5.52, 5.29, 58.05], [-1.48, 0.89, 57.13], [-5.24, 0.89, 57.13], [-7.2, 4.66, 57.03], [-7.2, 2.6, 57.09], [-3.36, 4.96, 56.67], [-3.36, 2.23, 56.22], [-7.19, 5.46, 55.11], [-7.2, 1.43, 54.78], [-3.36, 5.96, 54.31], [-3.36, 1.36, 54.34], [-1.3, 4.49, 53.68], [-5.42, 4.48, 53.64], [-1.67, 2.03, 53.36], [-5.05, 2.01, 53.35], [-1.21, 5.34, 51.23], [-5.51, 5.36, 51.22], [-1.61, 1.13, 50.94], [-5.11, 1.19, 50.92], [-7.2, 4.68, 50.23], [-7.22, 2.64, 50.26], [-3.34, 4.84, 49.9], [-3.34, 2.23, 49.51], [-7.18, 5.55, 48.36], [-7.18, 1.52, 47.98], [-3.39, 5.96, 47.62], [-3.36, 1.35, 47.65], [-1.28, 4.51, 46.96], [-5.46, 4.45, 46.93], [-1.67, 2.03, 46.66], [-5.05, 2.01, 46.65], [-1.21, 5.34, 44.53], [-5.51, 5.36, 44.52], [-1.61, 1.13, 44.24], [-5.11, 1.19, 44.22], [-7.2, 4.68, 43.53], [-7.22, 2.64, 43.57], [-3.34, 4.84, 43.21], [-3.34, 2.23, 42.81], [-7.18, 5.55, 41.67], [-7.18, 1.52, 41.28], [-3.39, 5.96, 40.92], [-3.36, 1.35, 40.95], [-1.28, 4.51, 40.26], [-5.46, 4.45, 40.23], [-1.67, 2.03, 39.96], [-5.05, 2.01, 39.96], [-1.21, 5.34, 37.83], [-5.51, 5.36, 37.82], [-1.45, 1.19, 37.58], [-5.39, 1.21, 37.5], [-7.2, 4.76, 36.8], [-7.26, 2.72, 36.57], [-3.35, 4.58, 36.52], [-3.37, 2.02, 36.16], [-7.37, 5.79, 35.02], [-6.21, 1.44, 34.5], [-3.32, 5.9, 34.3], [-2.6, 1.28, 34.35], [-1.54, 4.68, 33.23], [-5.59, 5.37, 33.34], [-0.0, 2.8, 32.92], [-4.1, 2.38, 33.14]], "largest_force_eV_per_A": 0.029}, "spins_of_the_dangling_bonds": ["from a start with opposed spins, and in our DFT code's spheres, the 4 atoms with dangling bonds on Si's joining face keep 0.23 µB, of both signs, when it's bare, and next to none in the joined cell", "spin on the dangling bonds of its joining face lowers Si's bare slab by 0.21 J/m², once it's relaxed again", "starting the dangling bonds with spin lowers the joined cell by next to nothing"], "notes_on_the_results": {"warnings": ["Alone, the slab of Si isn't fully reconstructed, and only its spins keep states out of the depths of its gap. Its bare levels, the dipole and the work may therefore be far from a real surface's, and so may the line-up where the crystals hardly bond.", "The joined cell has rearranged, moving an atom of S in Ag₃PS₄ by 1.9 Å, and another search could end elsewhere.", "The crystals have begun to react or mix, and the values include that. These atoms have lost at least half of their shortest bonds to their own crystal, and are bonded to the other: 1 S of Ag₃PS₄ (from P to Si).", "The dangling bonds' spins were started only in the collinear ways that the method names, on structures that were found without them. r²SCAN often favours magnetism too much, and the real face may have none."]}, "run_times": ["structure search with the learned potential PET-MAD and D3 (132 atoms): 215 s on 16 vCPUs (AMD EPYC).", "r²SCAN+rVV10 potentials and edges of a bulk crystal in our DFT code, 2 runs (2 to 16 atoms): 5 to 18 s each on 16 vCPUs (Intel Xeon).", "HSE06 band edges of a bulk crystal in our DFT code, 2 runs (2 to 16 atoms): 6 to 8 s each on 16 vCPUs (AMD EPYC, Intel Xeon).", "r²SCAN+rVV10 relaxation of a slab in our DFT code, 3 runs (64 to 132 atoms): 34 to 277 s each on 16 vCPUs (AMD EPYC).", "r²SCAN+rVV10 single point of a slab in our DFT code, 3 runs (64 to 132 atoms): 43 to 174 s each on 16 vCPUs (AMD EPYC).", "r²SCAN+rVV10 single point of a slab, from further starts of its spins, in our DFT code, 4 runs (68 to 132 atoms): 54 to 377 s each on 16 vCPUs (AMD EPYC, Intel Xeon).", "r²SCAN+rVV10 relaxation of a slab, from further starts of its spins, in our DFT code (68 atoms): 89 s on 16 vCPUs (AMD EPYC).", "HSE06 band edges of Si, at listed points and over the zone, in our DFT code (2 atoms): 7 s on 16 vCPUs (AMD EPYC).", "HSE06 band edges of Ag₃PS₄, at listed points and over the zone, in our DFT code (16 atoms): 15 s on 16 vCPUs (Intel Xeon)."]}